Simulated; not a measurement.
{"formula": "Bi3CuS5", "space_group": "C2/m", "property": "dielectric response", "method": {"name": "r²SCAN perturbation theory, at 0 K", "program": "dft", "known_error": "In our tests against measurements, in r²SCAN, electronic permittivities were typically 5% off (81 crystals)."}, "notes": ["The remaining notes are on the crystal's structure and ground state.", "The ground state's two gaps alone don't show whether spin–orbit coupling has inverted the bands.", "r²SCAN puts Cu's and Ag's filled d levels too high, so such a compound's gap is typically 0.6 to 1.1 eV too narrow, and can close.", "With spin–orbit coupling a gap in r²SCAN is usually too narrow, unless the bands are inverted, so it needn't be nearer the real one than the gap without."], "caution": "Some of these results are doubtful; see the notes after them.", "values": {"static_permittivity": null, "electronic_permittivity": null, "ionic_permittivity": null, "refractive_index": null, "principal_refractive_indices": null, "birefringence": null, "reflectance_below_the_gap": null, "electronic_polarisability_Å3_per_formula_unit": null, "static_permittivity_tensor": null, "electronic_permittivity_tensor": null, "born_charges_e": null, "infrared_active_frequencies_cm-1": null, "permittivity_that_each_adds": null, "other_optical_frequencies_cm-1": null, "highest_polar_longitudinal_frequency_cm-1": null}, "structure": {"cell": {"a": 13.255, "b": 4.031, "c": 16.4, "beta": 94.68}, "sites": [["Bi", "4i", 0.0362, 0, 0.2781], ["Bi", "4i", 0.2264, 0, 0.6051], ["Bi", "4i", 0.2857, 0, 0.1041], ["Cu", "2a", 0, 0, 0], ["Cu", "2d", 0, 0.5, 0.5], ["S", "4i", 0.0623, 0, 0.8754], ["S", "4i", 0.1475, 0, 0.4395], ["S", "4i", 0.3327, 0, 0.7567], ["S", "4i", 0.3505, 0, 0.9608], ["S", "4i", 0.4281, 0, 0.3719]], "relaxed_in": "r²SCAN", "starting_structure": "a guess, made by putting other elements into another crystal's structure, and relaxing or resizing it with learned potentials"}, "ground_state": {"method": "r²SCAN", "program": "dft", "energy_above_hull_meV_per_atom": 40, "magnetic_order": "none"}, "notes_on_the_results": {"notes": ["The numbers that follow are only as calculated, and are too unsure to count as results. In r²SCAN the least direct gap is only 0.29 eV, under our limit of 0.3 eV, below which the response to a field may not be converged.", "Electronic permittivity ε∞, with the ions held: 15.99 along b, and from 12.46 to 16.12 in the plane of a and c, with a mean of 14.86. Well below the gap and above the vibrations, the mean gives a refractive index of 3.855, and the birefringence is 0.485. The least direct gap is only 0.29 eV in r²SCAN, whose gaps are usually too narrow, and spin–orbit coupling is left out, so the electronic permittivity and the figures that follow from it may be far off.", "Born charges in e, as means over directions, with their range over an element's sites: Bi +4.62 to +5.76, Cu +0.80 to +1.25, S −3.88 to −2.85.", "The static permittivity is too unsure to count as a result. A vibration at Γ is imaginary, at 73i cm⁻¹, so in r²SCAN the crystal would distort, unless zero-point motion or heat holds it. The ions' response holds only at a minimum. Moving the atoms along the vibration at 73i cm⁻¹ would lower the space group to C2. From the electrons and the real vibrations alone, the static permittivity would be 230 along b, and from 27.2 to 73.6 in the plane of a and c, with a mean of 110. That leaves out a polar vibration that came out imaginary or at zero, so a real crystal's value may be far higher for a field along that vibration's dipole.", "Optical vibrations at Γ, without the longitudinal shift, run from 73i to 316 cm⁻¹, and number 51. Other imaginary ones lie at 58i and 5i cm⁻¹. The lowest optical vibration's kinetic energy is 80% Cu and 20% S, and the highest one's 90% S. With the field that a long polar wave brings, the highest frequency in any direction is 317 cm⁻¹.", "By site, the lowest vibration's kinetic energy is 80% Cu1 and 16% S4.", "Spin–orbit coupling more than halves the gap in r²SCAN, so these values, which leave it out, may be far off."]}, "run_times": {"this_property": ["r²SCAN DFPT Γ-point phonons, permittivity and Born charges with their ground state (18 atoms, 90 k-points, 625-point k-mesh for the density and further k-points of its own for the field's response): 4.9 min on 32 vCPUs (Intel Xeon)."]}}